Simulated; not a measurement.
{"material": "Pnma PtSi(011) on P4/ncc Sr₃SiO₅(100)", "family": "metals on semiconductors and insulators", "design": {"substrate": "Sr3SiO5", "film": "PtSi", "fit": 1}, "method": "One abrupt interface between two stoichiometric slabs in vacuum, at 0 K, with the film strained to the substrate. Indices are on the axes of each space group's standard setting. Each crystal was relaxed beforehand in r²SCAN+rVV10 in VASP. The learned potential PET-MAD ranked its faces and endings, and with D3 chose the arrangement, and but for magnetic metals and some other magnets set the film's thinning and inner displacements and each slab's far face, which DFT holds as they are. r²SCAN+rVV10 in our DFT code (PAW, 480 eV, dipole correction) relaxed up to 6 Å on each side of the interface, and the same atoms of each slab alone, for up to three pairs of endings. The values are those of the pair with the highest work of separation less the cost of its two cuts, which is the potential's less what the bare slabs gain in DFT. Band edges are those of the unstrained bulk crystals in HSE06, plus any spin–orbit shift from r²SCAN in VASP, lined up by the atoms' potentials in each slab's middle, and followed to the interface along any field there.", "check_against_measurements": {"summary": "The barriers were compared with published measurements on 249 pairs, whatever face was measured and with a pair's two barriers related by its measured gap, and were 0.45 eV off for electrons and 0.53 for holes (root mean square), with the largest misses on wide gaps. Their differences between two substrates under one metal beat predicting none, though for electrons only narrowly without the gaps of over 5 eV, but those between two metals on one substrate didn't: they were 0.44 eV off against 0.38, though 70% of those measured at 0.2 eV or more had the right sign. The works were compared with those of 62 pairs, mostly from liquid drops on ceramics or glass and then raised by 28% (the median by which the solid metals' calculated surface energies exceed their liquids' measured surface tensions), and were 0.76 J/m² too high on average, most of all on nitrides, SiC and diamond, and their differences were worse than predicting none (1.04 against 0.54 J/m²). The dipole is unchecked. Where two metals' barriers were calculated to differ by 0.65 eV or more, the measured difference was typically a third of that, so a ranking of metals is the calculation's, and may not hold in real contacts. The 25 electron barriers that were calculated at 0.6 eV or less, with 1.5 eV or more for holes, were 0.5 eV too low on average. About a fifth of the library was added after this comparison: most of its magnets, ordered alloys and semimetals, every crystal of over 24 atoms, and those with Pr, Nd or a noble gas. Eleven electron barriers with those metals, seven of them Cr's, were then 0.77 eV off, or 0.43 without Cr on BN, which was 2.2 eV too low. Three more were stopped unfinished.", "properties": {"electron barrier": {"bar": "missed, with an error in a change of substrate of 0.63 eV, against a bar of 0.40 and 1.31 for predicting no change", "least_change_taken_as_resolved": "0.65 eV"}, "hole barrier": {"bar": "missed, with an error in a change of substrate of 0.80 eV, against a bar of 0.40 and 1.71 for predicting no change", "least_change_taken_as_resolved": "0.8 eV"}}, "failed": {"a barrier's change between two metals on one substrate": "an error of 0.44 eV, against a bar of 0.40 and 0.38 for predicting no change", "work of separation": "an error in a change of 1.04 J/m², against a bar of 0.45 and 0.54 for predicting no change"}}, "known_limit": "Against measurements of liquid metals on crystals with a gap, this method's works of separation did worse than predicting no change. They are those of ideal, clean faces, and can be many times the measured ones, above all on diamond, SiC and nitrides.", "warnings": ["Only those faces of Sr₃SiO₅ that have small cells were tried, so it may have one of lower energy.", "Nothing tests how far the two crystals would react in time, or whether this interface could be grown. Other faces, endings or oxygen contents can give very different values."], "substrate": {"formula": "Sr3SiO5", "space_group": "P4/ncc", "lattice_lengths_A": [6.902, 6.902, 10.787], "face": "(100)", "cells_in_the_ending": 1, "outer_planes_before_relaxing": "Sr₂O₂, O₂ at 0.6 Å, Sr₂Si₂O₂ at 1.3 Å, O₂ at 2.0 Å", "on_the_relaxed_bare_face": "each element's outermost atom lies at a depth of 0.0 Å for Sr, 0.3 Å for O and 1.2 Å for Si", "hse06_gap_eV": 5.61, "r2scan_rvv10_gap_without_spin_orbit_coupling_eV": 4.64, "spin_orbit_coupling_included": true, "bare_ionisation_energy_eV": 4.44, "bare_electron_affinity_eV": -1.17}, "film": {"formula": "PtSi", "space_group": "Pnma", "lattice_lengths_A": [5.611, 3.606, 5.932], "face": "(011)", "cells_in_the_ending": 1, "outer_planes_before_relaxing": "Si₂, Pt₂ at 0.9 Å, Pt₂ at 1.2 Å, Si₂ at 2.1 Å", "on_the_relaxed_bare_face": "each element's outermost atom lies at a depth of 0.0 Å for Si and 1.0 Å for Pt", "note": "The lattice lengths are the unstrained crystal's, and the bare levels the strained film's.", "bare_work_function_eV": 5.1}, "fit": "2 cells of PtSi(011) on 1 of Sr₃SiO₅(100), with [01-1] along [010], in 74.5 Å² and 172 atoms; the film is strained by −0.6% and −3.9% in the plane and +2.7% along its normal", "values": {"electron_barrier_eV": 2.25, "hole_barrier_eV": 3.37, "work_of_separation_J_per_m2": 1.48, "shortest_distance_across_A": 1.74, "interface_dipole_eV": 4.03}, "standard_errors": {"work_of_separation_J_per_m2": 0.01, "electron_barrier_eV": 0.41, "hole_barrier_eV": 0.41, "interface_dipole_eV": 0.03, "shortest_distance_across_A": 0.04}, "definitions": {"electron_barrier_eV": "The substrate's conduction edge less the Fermi level.", "hole_barrier_eV": "The Fermi level less the substrate's valence edge.", "work_of_separation_J_per_m2": "The energy to part the interface into two relaxed slabs, with the film still strained.", "shortest_distance_across_A": "The shortest distance between an atom of the substrate and one of the film.", "interface_dipole_eV": "How far joining raises the film's levels against the substrate's, from where a common vacuum level puts them.", "standard_errors": "Rough allowances for tied endings, a field in a slab, charge in r²SCAN's bands or a semimetal's gap on the k-mesh. They aren't statistical, and leave out the method's own error."}, "search": ["the learned potential PET-MAD, with D3's dispersion, relaxed 64 placings of 3 pairs of endings, and has a work of separation of 1.71 J/m² for this one", "Sr₃SiO₅ ends, before relaxing and in one cell of its face, in Sr₂O₂, O₂ at 0.6 Å, Sr₂Si₂O₂ at 1.3 Å, O₂ at 2.0 Å", "PtSi ends, before relaxing and in one cell of its face, in Si₂, Pt₂ at 0.9 Å, Pt₂ at 1.2 Å, Si₂ at 2.1 Å"], "other_endings": ["in the same DFT with Sr₃SiO₅ ending in Sr, SrO₂ at 1.0 Å, O₂ at 1.4 Å, Sr₂Si₂O₂ at 2.2 Å (the cut goes through a plane of Sr₂O₂, and leaves it partly filled, with Sr), which ranks 0.03 J/m² behind: electron barrier 3.07 eV, hole barrier 2.55 eV, dipole +3.98 eV and work of separation 1.50 J/m², with a bare ionisation energy of 3.67 eV for Sr₃SiO₅ and Si–O nearest across (its joined cell's furthest atom, of O, moved 0.77 Å; less sure, for states deep in a bare slab's gap)", "in the same DFT with Sr₃SiO₅ ending in Sr₂, O₂ at 1.1 Å, O₂ at 1.4 Å, Sr₂Si₂O₂ at 2.2 Å, which ranks 0.12 J/m² behind: electron barrier 3.48 eV, hole barrier 2.14 eV, dipole +4.52 eV and work of separation 1.42 J/m², with a bare ionisation energy of 2.72 eV for Sr₃SiO₅ and Si–O nearest across (its joined cell's furthest atom, of O, moved 0.80 Å; less sure, for a field in a slab and states deep in a bare slab's gap)", "another pair of endings ties with the first, in this ranking or in the potential's alone, so its values could have come first"], "bonding": "shortest distance across 1.74 Å (Si–O, the film's atom first); contacts within 1.17 times their covalent radii and 0.7 Å of both atoms' shortest: Si–O 4.0 per nm² at 1.74–1.80 Å, Si–Sr 2.7 per nm² at 2.96–3.19 Å, Pt–Sr 10.7 per nm² at 3.15–3.80 Å", "structure": {"cell_A": [[6.902, 0.0, 0.0], [0.0, 10.787, 0.0], [0.0, 0.0, 46.08]], "symbols": "Sr Sr O O O O Sr Sr Si Si O O O O O O Sr Sr Sr Sr O O O O Sr Sr Si Si O O O O O O Sr Sr Sr Sr O O O O Sr Sr Si Si O O O O O O Sr Sr Sr Sr O O O O Sr Sr Si Si O O O O O O Sr Sr Sr Sr O O O O Sr Sr Si Si O O O O O O Sr Sr Sr Sr O O O O Sr Sr Si Si O O O O O O Sr Sr Si Si Pt Pt Pt Pt Si Si Si Si Pt Pt Pt Pt Si Si Si Si Pt Pt Pt Pt Si Si Si Si Pt Pt Pt Pt Si Si Si Si Pt Pt Pt Pt Si Si Si Si Pt Pt Pt Pt Si Si Si Si Pt Pt Pt Pt Si Si Si Si Pt Pt Pt Pt Si Si", "substrate_atoms": 108, "positions_from_the_learned_potential_A": [[2.18, 7.72, 6.68], [4.73, 2.33, 6.68], [4.45, 6.37, 7.12], [2.46, 0.98, 7.12], [2.03, 5.18, 7.04], [4.87, 10.57, 7.04], [0.22, 10.76, 8.01], [6.69, 5.36, 8.01], [3.52, 0.04, 7.92], [3.38, 5.43, 7.92], [0.28, 7.84, 7.93], [6.63, 2.45, 7.93], [4.12, 4.04, 8.36], [2.79, 9.43, 8.36], [2.93, 6.36, 9.19], [3.98, 0.96, 9.19], [2.04, 2.69, 9.05], [4.87, 8.09, 9.05], [1.43, 8.1, 10.1], [5.48, 2.7, 10.1], [0.7, 4.36, 10.26], [6.21, 9.76, 10.26], [5.83, 6.32, 10.54], [1.07, 0.92, 10.54], [3.45, 0.06, 11.42], [3.45, 5.46, 11.41], [6.89, 10.77, 11.33], [0.01, 5.38, 11.33], [3.41, 3.02, 11.4], [3.49, 8.41, 11.4], [1.08, 6.39, 12.07], [5.83, 0.99, 12.07], [6.18, 4.4, 12.42], [0.72, 9.79, 12.42], [1.28, 2.7, 12.62], [5.62, 8.09, 12.62], [2.17, 8.09, 13.51], [4.73, 2.7, 13.51], [4.18, 6.39, 13.72], [2.73, 0.99, 13.72], [2.38, 4.4, 14.07], [4.53, 9.79, 14.07], [0.0, 10.71, 14.79], [0.0, 5.32, 14.79], [3.45, 0.0, 14.79], [3.45, 5.39, 14.79], [0.0, 7.81, 14.79], [0.0, 2.42, 14.79], [4.53, 4.4, 15.52], [2.38, 9.79, 15.52], [2.73, 6.39, 15.87], [4.18, 0.99, 15.87], [2.17, 2.7, 16.07], [4.73, 8.09, 16.07], [1.28, 8.09, 16.96], [5.62, 2.7, 16.96], [0.72, 4.4, 17.17], [6.18, 9.79, 17.17], [5.83, 6.39, 17.52], [1.08, 0.99, 17.52], [3.45, 0.08, 18.24], [3.45, 5.47, 18.24], [0.0, 0.0, 18.24], [0.0, 5.39, 18.24], [3.45, 2.98, 18.24], [3.45, 8.37, 18.24], [1.08, 6.39, 18.97], [5.83, 0.99, 18.97], [6.18, 4.4, 19.32], [0.72, 9.79, 19.32], [1.28, 2.7, 19.52], [5.62, 8.09, 19.52], [2.17, 8.09, 20.42], [4.73, 2.7, 20.42], [4.18, 6.39, 20.62], [2.73, 0.99, 20.62], [2.38, 4.4, 20.97], [4.53, 9.79, 20.97], [6.89, 10.75, 21.6], [0.04, 5.3, 21.67], [3.44, 0.01, 21.7], [3.47, 5.38, 21.69], [0.04, 7.75, 21.67], [6.88, 2.41, 21.72], [4.61, 4.48, 22.43], [2.34, 9.84, 22.44], [2.72, 6.32, 22.79], [4.09, 1.02, 22.8], [2.08, 2.65, 23.01], [4.87, 8.09, 22.89], [1.4, 8.07, 23.83], [5.54, 2.62, 23.91], [0.54, 4.27, 24.3], [6.13, 9.98, 23.87], [6.34, 6.67, 24.6], [0.68, 1.28, 24.77], [3.27, 10.54, 25.21], [3.72, 5.54, 25.03], [6.9, 10.65, 25.14], [0.13, 5.42, 25.33], [3.41, 3.15, 24.95], [3.72, 8.18, 24.97], [1.49, 5.82, 26.22], [5.64, 0.03, 26.29], [5.89, 4.83, 26.38], [1.01, 9.56, 25.71], [1.65, 2.96, 26.44], [5.63, 8.22, 26.43], [0.22, 8.76, 39.39], [3.68, 7.88, 39.4], [5.72, 6.96, 38.52], [2.27, 9.68, 38.51], [1.7, 7.0, 38.31], [5.15, 4.24, 38.3], [0.27, 5.25, 37.46], [3.72, 6.0, 37.47], [1.97, 8.66, 36.38], [5.43, 7.97, 36.39], [0.54, 6.94, 35.48], [4.0, 9.68, 35.47], [3.45, 6.97, 35.16], [0.01, 4.26, 35.15], [2.05, 5.22, 34.23], [5.49, 6.01, 34.24], [3.77, 8.68, 33.23], [0.33, 7.93, 33.22], [2.38, 6.95, 32.26], [5.8, 9.67, 32.34], [5.26, 6.98, 31.98], [1.8, 4.24, 32.03], [3.82, 5.29, 31.08], [0.39, 5.97, 31.19], [5.43, 8.66, 30.02], [2.06, 7.95, 29.93], [3.97, 6.93, 28.78], [0.58, 9.71, 29.23], [6.87, 6.97, 29.05], [3.47, 4.3, 28.91], [5.58, 5.15, 28.06], [1.89, 5.98, 27.96], [0.22, 3.36, 39.39], [3.68, 2.48, 39.4], [5.72, 1.56, 38.52], [2.27, 4.28, 38.51], [1.7, 1.61, 38.31], [5.15, 9.63, 38.3], [0.27, 10.64, 37.46], [3.72, 0.6, 37.47], [1.97, 3.26, 36.38], [5.43, 2.58, 36.39], [0.54, 1.55, 35.48], [4.0, 4.29, 35.47], [3.45, 1.58, 35.16], [0.01, 9.66, 35.15], [2.05, 10.61, 34.23], [5.49, 0.61, 34.24], [3.75, 3.31, 33.24], [0.31, 2.54, 33.24], [2.36, 1.55, 32.37], [5.78, 4.28, 32.37], [5.24, 1.59, 32.04], [1.81, 9.63, 32.02], [3.83, 10.65, 31.1], [0.37, 0.55, 31.18], [5.45, 3.34, 30.05], [2.08, 2.55, 30.07], [4.07, 1.55, 29.21], [0.62, 4.31, 29.27], [0.04, 1.63, 29.11], [3.55, 9.66, 28.9], [5.58, 0.04, 28.03], [2.07, 0.56, 28.11]], "relaxed_positions_A": [[2.18, 7.72, 6.68], [4.73, 2.33, 6.68], [4.45, 6.37, 7.12], [2.46, 0.98, 7.12], [2.03, 5.18, 7.04], [4.87, 10.57, 7.04], [0.22, 10.76, 8.01], [6.69, 5.36, 8.01], [3.52, 0.04, 7.92], [3.38, 5.43, 7.92], [0.28, 7.84, 7.93], [6.63, 2.45, 7.93], [4.12, 4.04, 8.36], [2.79, 9.43, 8.36], [2.93, 6.36, 9.19], [3.98, 0.96, 9.19], [2.04, 2.69, 9.05], [4.87, 8.09, 9.05], [1.43, 8.1, 10.1], [5.48, 2.7, 10.1], [0.7, 4.36, 10.26], [6.21, 9.76, 10.26], [5.83, 6.32, 10.54], [1.07, 0.92, 10.54], [3.45, 0.06, 11.42], [3.45, 5.46, 11.41], [6.89, 10.77, 11.33], [0.01, 5.38, 11.33], [3.41, 3.02, 11.4], [3.49, 8.41, 11.4], [1.08, 6.39, 12.07], [5.83, 0.99, 12.07], [6.18, 4.4, 12.42], [0.72, 9.79, 12.42], [1.28, 2.7, 12.62], [5.62, 8.09, 12.62], [2.17, 8.09, 13.51], [4.73, 2.7, 13.51], [4.18, 6.39, 13.72], [2.73, 0.99, 13.72], [2.38, 4.4, 14.07], [4.53, 9.79, 14.07], [0.0, 10.71, 14.79], [0.0, 5.32, 14.79], [3.45, 0.0, 14.79], [3.45, 5.39, 14.79], [0.0, 7.81, 14.79], [0.0, 2.42, 14.79], [4.53, 4.4, 15.52], [2.38, 9.79, 15.52], [2.73, 6.39, 15.87], [4.18, 0.99, 15.87], [2.17, 2.7, 16.07], [4.73, 8.09, 16.07], [1.28, 8.09, 16.96], [5.62, 2.7, 16.96], [0.72, 4.4, 17.17], [6.18, 9.79, 17.17], [5.83, 6.39, 17.52], [1.08, 0.99, 17.52], [3.45, 0.08, 18.24], [3.45, 5.47, 18.24], [0.0, 0.0, 18.24], [0.0, 5.39, 18.24], [3.45, 2.98, 18.24], [3.45, 8.37, 18.24], [1.08, 6.39, 18.97], [5.83, 0.99, 18.97], [6.18, 4.4, 19.32], [0.72, 9.79, 19.32], [1.28, 2.7, 19.52], [5.62, 8.09, 19.52], [2.17, 8.09, 20.42], [4.73, 2.7, 20.42], [4.18, 6.39, 20.62], [2.73, 0.99, 20.62], [2.38, 4.4, 20.97], [4.53, 9.79, 20.97], [6.88, 10.74, 21.63], [0.05, 5.28, 21.7], [3.45, 0.01, 21.7], [3.47, 5.38, 21.69], [0.05, 7.76, 21.65], [6.88, 2.43, 21.69], [4.62, 4.48, 22.43], [2.35, 9.85, 22.45], [2.72, 6.32, 22.78], [4.12, 1.03, 22.77], [2.07, 2.65, 23.01], [4.88, 8.08, 22.9], [1.4, 8.06, 23.86], [5.53, 2.62, 23.95], [0.54, 4.29, 24.26], [6.13, 9.97, 23.88], [6.34, 6.68, 24.62], [0.68, 1.28, 24.73], [3.25, 10.54, 25.21], [3.74, 5.53, 25.04], [6.89, 10.66, 25.14], [0.14, 5.42, 25.33], [3.4, 3.15, 24.92], [3.71, 8.17, 24.96], [1.51, 5.81, 26.21], [5.64, 0.06, 26.29], [5.92, 4.79, 26.38], [1.01, 9.57, 25.71], [1.66, 2.97, 26.44], [5.6, 8.24, 26.45], [0.2, 8.75, 39.4], [3.65, 7.87, 39.41], [5.7, 6.95, 38.53], [2.25, 9.67, 38.52], [1.68, 7.0, 38.32], [5.13, 4.23, 38.31], [0.25, 5.24, 37.47], [3.7, 5.99, 37.48], [1.95, 8.65, 36.39], [5.4, 7.96, 36.4], [0.51, 6.94, 35.49], [3.97, 9.67, 35.49], [3.43, 6.96, 35.17], [-0.02, 4.26, 35.16], [2.02, 5.21, 34.24], [5.46, 6.0, 34.25], [3.77, 8.68, 33.24], [0.32, 7.91, 33.24], [2.37, 6.95, 32.35], [5.81, 9.63, 32.38], [5.23, 6.96, 31.97], [1.79, 4.25, 32.01], [3.82, 5.25, 31.08], [0.38, 5.99, 31.2], [5.43, 8.65, 30.03], [2.04, 7.94, 29.96], [3.96, 6.94, 28.88], [0.55, 9.68, 29.21], [6.89, 6.94, 29.02], [3.48, 4.31, 28.84], [5.59, 5.11, 28.05], [1.9, 5.96, 27.96], [0.2, 3.36, 39.4], [3.65, 2.48, 39.41], [5.7, 1.56, 38.53], [2.25, 4.28, 38.52], [1.68, 1.6, 38.32], [5.13, 9.63, 38.31], [0.25, 10.63, 37.47], [3.7, 0.6, 37.48], [1.95, 3.26, 36.39], [5.4, 2.57, 36.4], [0.51, 1.54, 35.49], [3.97, 4.28, 35.49], [3.43, 1.57, 35.17], [-0.02, 9.65, 35.16], [2.02, 10.6, 34.24], [5.46, 0.61, 34.25], [3.75, 3.31, 33.25], [0.31, 2.51, 33.25], [2.36, 1.55, 32.42], [5.81, 4.26, 32.42], [5.23, 1.56, 32.02], [1.8, 9.63, 31.99], [3.83, 10.63, 31.1], [0.37, 0.55, 31.2], [5.43, 3.35, 30.07], [2.07, 2.54, 30.07], [4.07, 1.57, 29.25], [0.6, 4.29, 29.29], [0.04, 1.6, 29.11], [3.54, 9.67, 28.9], [5.53, 0.05, 28.03], [2.05, 0.53, 28.06]], "largest_force_eV_per_A": 0.057}, "run_times": ["structure search with the learned potential PET-MAD and D3 (172 atoms): 734 s on 16 vCPUs (AMD EPYC).", "r²SCAN+rVV10 potentials and edges of a bulk crystal in our DFT code (36 atoms): 10 s on 16 vCPUs (AMD EPYC).", "HSE06 band edges of a bulk crystal in our DFT code (36 atoms): 8 s on 60 vCPUs (AMD EPYC).", "r²SCAN+rVV10 relaxation of a slab in our DFT code, 6 runs (64 to 172 atoms): 74 to 1,003 s each on 16 vCPUs (Intel Xeon).", "r²SCAN+rVV10 single point of a slab in our DFT code, 2 runs (172 atoms): 545 to 647 s each on 60 vCPUs (Intel Xeon).", "r²SCAN+rVV10 single point of a slab in our DFT code, 4 runs (64 to 108 atoms): 107 to 310 s each on 16 vCPUs (Intel Xeon).", "r²SCAN+rVV10 relaxation of a slab in our DFT code (172 atoms): 3,895 s on 16 vCPUs (Intel Xeon).", "r²SCAN+rVV10 single point of a slab in our DFT code (172 atoms): 2,505 s on 60 vCPUs (AMD EPYC)."]}